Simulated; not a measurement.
{"formula": "Sc5Fe2Te2", "space_group": "Cmcm", "property": "magnetic ground state among collinear orders", "method": {"name": "r²SCAN", "program": "dft", "known_error": "On metals of V to Ni other than oxides and halides in our tests, it told rightly whether a magnet has a net moment or is an antiferromagnet in 82 of 96, made strong magnets' net moments 14% too large on average, and gave moments to 13 of 22 that have no magnetic order. Its competing phases and elements may have used any of our builds. Put on one zero, their energies agreed within 0.13 meV per atom in nine of ten, but about one magnetic run in fifty ended in another state."}, "notes": ["The moments are spins alone, and a site's is that within a sphere whose radius is about 0.4 of its atom's shortest bond.", "A label such as Sc1 counts that element's sites, in the structure's order.", "The values with spin–orbit coupling rest on a further run, with no atom moved and the spins started along c. All the others leave it out.", "Plain r²SCAN's moments in the antiferromagnetic metals that we tested were about right where the measured ones are large, but 1 to 2 μB too high where those are about 2 μB or less. Plain r²SCAN also gives moments, small or large, to many metals that have no magnetic order."], "caution": "Some of these results are doubtful; see the notes after them.", "structure": {"cell": {"a": 3.788, "b": 14.229, "c": 14.288}, "sites": [["Sc", "4c", 0, 0.1117, 0.25], ["Sc", "8f", 0, 0.2416, 0.6307], ["Sc", "8f", 0, 0.471, 0.1235], ["Fe", "4c", 0, 0.326, 0.25], ["Fe", "4c", 0, 0.9142, 0.25], ["Te", "8f", 0, 0.1211, 0.0395]], "relaxed_in": "r²SCAN", "starting_structure": "a guess, made by putting other elements into another crystal's structure, and relaxing or resizing it with learned potentials"}, "values": {"magnetic_order": "antiferromagnetic", "kind_of_order_is_decided_in_this_method": false, "net_moment_μB_per_formula_unit": 0.0, "site_moments_μB": {"Sc1": [0.04, -0.04], "Sc2": [0.3, -0.3], "Sc3": [0.34, -0.34], "Fe1": [2.04, -2.04], "Fe2": [2.12, -2.12]}, "with_spin_orbit": {"sizes_of_spin_moments_μB": {"Sc": {"from": 0.04, "to": 0.33}, "Fe": 2.08}}, "without_it_on_the_same_k_points": {"sizes_of_spin_moments_μB": {"Sc": {"from": 0.04, "to": 0.33}, "Fe": 2.08}}, "list_of_orders": [{"order": "parallel spins", "energy_meV_per_magnetic_atom": 0}, {"order": "the ground state's order (spins opposed in none of the Fe1–Fe2 pairs at 2.28 Å, none at 5.81 Å, all at 5.86 Å and none of the Fe2–Fe2 pairs at 7.54 Å)", "energy_meV_per_magnetic_atom": 0.4}, {"order": "spins opposed in none of the Fe1–Fe2 pairs at 2.28 Å, none at 5.81 Å, none at 5.86 Å and half of the Fe2–Fe2 pairs at 7.54 Å", "energy_meV_per_magnetic_atom": 4.7}, {"order": "spins opposed in all of the Fe1–Fe2 pairs at 2.28 Å, all at 5.81 Å, none at 5.86 Å and half of the Fe2–Fe2 pairs at 7.54 Å (1.0 to 2.2 μB on Fe)", "energy_meV_per_magnetic_atom": 227}]}, "ground_state": {"method": "r²SCAN", "program": "dft", "energy_above_hull_meV_per_atom": 63}, "notes_on_the_results": {"notes": ["By their coarse meshes of k-points, the list's energies can be several meV off.", "The magnetic order is undecided, since the lowest states are too close to rank with confidence. One of them has a net moment of 1.3 μB per formula unit, and the values are for another. Spins are parallel out to 5.82 Å, and opposed in all of the Fe1–Fe2 pairs at 5.86 Å and in all at 6.98 Å. The pairs that Te bridges at over 140° are Sc–Te–Sc at 6.18 Å (158°), all opposed.", "This is the lowest state found from 26 collinear starts. The list's distances and energies, per Fe, are from rougher runs with fewer k-points, on the structure relaxed from parallel spins. With the two compared states relaxed and with the full k-points, this state lies 2.4 meV per Fe below parallel spins. The list leaves out further states, from +5.5 up."]}}